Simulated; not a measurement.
{"formula": "ZnAt2", "space_group": "P4_2/nmc", "property": "effective masses", "method": {"name": "r²SCAN+rVV10 without spin–orbit coupling or phonons, as the bare bands' conductivity masses, averaged over each edge's carriers at 300 K", "program": "The DFT code and BoltzTraP2 26.3.1"}, "notes": ["A carrier's mass is the harmonic mean over directions.", "The distance to the next band is the least at one k-point, among the states within 0.1 eV of the edge.", "Spin–orbit coupling on its heavy atoms can change the masses markedly.", "Spin–orbit coupling splits a degenerate valence top, and can make the holes' density-of-states mass lighter.", "The remaining notes are on the crystal's structure and ground state.", "Nearly all the compounds of At from which the hull is built are copies of like elements' compounds, so a missing competing phase is likelier than usual.", "Spin–orbit coupling, left out unless a result names it, is strong in At. In our r²SCAN tests it raised four astatides' formation energies by 0.2 eV per At atom, lowered KAtF₄'s by as much, and narrowed the astatides' gaps by up to 0.9 eV.", "The gap in r²SCAN+rVV10 is typically 20 to 30% too narrow, by our tests.", "With spin–orbit coupling a gap in r²SCAN+rVV10 is usually too narrow, so it needn't be nearer the real one than the gap without."], "caution": "Some of these results are doubtful; see the notes after them.", "values": {"electron_mass_mₑ": 0.16, "electron_masses_by_direction_mₑ": {"in the ab plane": 0.15, "along c": 0.18}, "electron_density_of_states_mass_mₑ": 0.16, "effective_density_of_conduction_states_at_300_K_per_cm3": 1.5e+18, "conduction_bottom_at": "Γ", "distance_to_the_next_conduction_band_eV": 1.42, "hole_mass_mₑ": 1.0, "hole_masses_by_direction_mₑ": {"in the ab plane": 0.78, "along c": 2.6}, "hole_density_of_states_mass_mₑ": 4.2, "effective_density_of_valence_states_at_300_K_per_cm3": 2.2e+20, "valence_top_at": "Γ", "distance_to_the_next_valence_band_eV": 0.0}, "structure": {"origin_choice": 2, "cell": {"a": 4.265, "c": 12.774}, "sites": [["Zn", "2a", 0.75, 0.25, 0.75], ["At", "4d", 0.25, 0.25, 0.1184]], "relaxed_in": "r²SCAN+rVV10", "starting_structure": "a guess, made by putting other elements into another crystal's structure, with its cell estimated from like compounds, by learned potentials and a fit to DFT's volumes"}, "ground_state": {"method": "r²SCAN+rVV10", "program": "dft", "energy_above_hull_meV_per_atom": 0, "magnetic_order": "none"}, "notes_on_the_results": {"notes": ["Two bands meet at the valence top, to within 5 meV."], "on_the_method": {"known_error": "Spin–orbit coupling takes much of this crystal's gap, so these masses can be far off, which our tests don't cover."}}, "run_times": {"this_property": ["r²SCAN+rVV10 single point with band energies, 2 runs (6 atoms, 36 k-points): 15 s (bands at 1 k-point) and 19 s (bands at 40 k-points) on 4 vCPUs (Intel Xeon).", "r²SCAN+rVV10 single point with band energies, 5 runs (6 atoms, 36 k-points): from 12 s (bands at 259 k-points) to 28 s (bands at 320 k-points) on 16 vCPUs, summing to 1.7 min.", "BoltzTraP2, band interpolation and Boltzmann transport (6 atoms, 5 bands, 643 irreducible k-points): 13 s on 4 vCPUs (AMD EPYC).", "Together these used 31 vCPU-minutes."]}}